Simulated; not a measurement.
{"material": "amorphous Si₆₅Al₃₅ oxide", "family": "silicate, aluminate and oxynitride glasses", "design": {"Al": 35, "Mg": 0, "Sr": 0, "La": 0, "Y": 0, "Sc": 0, "Ta": 0, "Ti": 0, "nitrogen": 0}, "nominal_atomic_percent": {"Si": 23.01, "Al": 12.39, "O": 64.6}, "method": "One small cell of this glass, which a learned potential quenched from the melt. r²SCAN in the DFT code relaxed the atoms without spin, in a cell whose volume the potential had set, and HSE06 was run on the result. A gap lies between a cell's highest filled and lowest empty levels at Γ, so tail and defect states count. The formation energy is from the elements' crystals and O₂ and N₂ molecules, with no correction. The quench is many orders of magnitude faster than any real melt's, and the glass has no hydrogen or pores, so a deposited film may be denser or lighter. This composition may crystallise or unmix when it is really melted.", "check_against_measurements": "None of these values has been checked against measurements.", "atoms_in_the_cell": {"Al": 10, "O": 53, "Si": 19}, "shows_crystalline_order": false, "formation_energy_ev_per_atom": -2.958, "r2scan_gap_ev": 5.123, "hse06_gap_ev": 6.222, "relaxation": {"converged": true, "steps": 5, "energy_change_ev": -0.075, "largest_force_left_ev_per_angstrom": 0.051}, "structure_from_the_learned_potential": {"cubic_cell_side_angstrom": 10.534, "positions_angstrom": {"Al": [[0.416, 6.8, 0.994], [3.608, 5.312, 2.086], [6.815, 3.641, 8.208], [2.064, 3.311, 6.071], [2.828, 7.875, 1.48], [9.988, 3.271, 4.572], [8.274, 7.335, 2.691], [5.513, 0.508, 3.287], [4.704, 2.484, 7.139], [2.201, 2.26, 2.928]], "O": [[7.076, 6.41, 0.036], [9.884, 3.62, 2.877], [7.265, 2.478, 9.386], [3.5, 9.064, 8.024], [0.894, 9.465, 4.117], [3.984, 1.119, 7.811], [4.624, 9.574, 3.241], [1.594, 0.287, 8.628], [3.431, 8.259, 10.478], [9.735, 1.623, 8.759], [2.641, 4.648, 7.049], [6.226, 0.902, 4.82], [7.589, 8.41, 9.133], [3.839, 2.857, 5.642], [9.676, 6.254, 2.231], [7.863, 6.287, 5.744], [3.848, 6.497, 8.514], [4.891, 3.96, 8.231], [9.914, 6.451, 7.526], [9.632, 10.231, 2.312], [1.152, 8.587, 1.698], [8.005, 8.546, 1.284], [3.757, 4.53, 3.647], [8.407, 0.372, 0.092], [7.957, 4.362, 1.224], [6.905, 0.307, 2.23], [2.625, 4.584, 9.742], [7.719, 0.228, 8.086], [6.133, 3.385, 4.331], [3.996, 7.167, 2.649], [2.1, 6.239, 1.365], [7.379, 8.737, 6.545], [1.207, 2.471, 10.018], [6.44, 2.594, 6.762], [1.319, 2.869, 4.478], [5.127, 4.949, 1.215], [0.158, 4.691, 0.569], [8.033, 4.699, 7.727], [2.338, 3.556, 1.652], [8.232, 8.272, 4.098], [1.412, 7.613, 8.847], [1.544, 0.752, 2.366], [5.722, 7.639, 4.8], [1.046, 8.054, 6.294], [8.564, 2.321, 5.007], [2.353, 10.382, 6.104], [6.939, 6.273, 2.626], [9.71, 7.271, 10.371], [9.76, 9.033, 7.861], [4.102, 1.923, 3.231], [9.916, 4.568, 5.721], [3.136, 8.167, 4.852], [1.199, 2.422, 7.262]], "Si": [[7.286, 7.734, 5.292], [0.262, 7.779, 7.674], [8.204, 10.248, 1.533], [9.464, 4.619, 1.742], [6.99, 2.246, 5.211], [3.053, 7.848, 8.981], [8.256, 1.232, 9.25], [8.147, 7.602, 10.378], [8.139, 9.235, 7.856], [8.95, 5.459, 6.655], [2.877, 10.508, 7.656], [6.658, 5.426, 1.293], [1.59, 3.836, 0.215], [1.864, 9.032, 5.328], [0.678, 9.958, 2.592], [3.474, 4.929, 8.381], [4.531, 3.247, 4.168], [4.461, 8.138, 3.926], [0.789, 1.717, 8.63]]}}, "structure_relaxed_by_dft": {"cubic_cell_side_angstrom": 10.534, "positions_angstrom": {"Al": [[0.413, 6.766, 0.983], [3.606, 5.3, 2.081], [6.827, 3.643, 8.183], [2.046, 3.363, 6.087], [2.84, 7.892, 1.486], [9.983, 3.271, 4.567], [8.254, 7.337, 2.695], [5.507, 0.478, 3.29], [4.703, 2.469, 7.138], [2.202, 2.265, 2.937]], "O": [[7.087, 6.382, 0.038], [9.905, 3.605, 2.863], [7.283, 2.496, 9.379], [3.494, 9.055, 8.003], [0.895, 9.489, 4.131], [3.981, 1.122, 7.833], [4.581, 9.565, 3.211], [1.591, 0.279, 8.612], [3.433, 8.29, 10.485], [9.732, 1.622, 8.723], [2.631, 4.703, 7.053], [6.208, 0.876, 4.825], [7.577, 8.379, 9.12], [3.825, 2.883, 5.659], [9.663, 6.247, 2.225], [7.902, 6.303, 5.697], [3.867, 6.495, 8.568], [4.891, 3.956, 8.224], [9.92, 6.456, 7.514], [9.628, 10.221, 2.311], [1.177, 8.601, 1.716], [8.007, 8.528, 1.271], [3.74, 4.526, 3.651], [8.417, 0.391, 0.101], [7.949, 4.348, 1.245], [6.902, 0.286, 2.237], [2.619, 4.548, 9.735], [7.71, 0.221, 8.109], [6.125, 3.374, 4.319], [4.0, 7.155, 2.649], [2.11, 6.257, 1.354], [7.405, 8.744, 6.54], [1.184, 2.433, 10.049], [6.439, 2.579, 6.752], [1.312, 2.873, 4.493], [5.126, 4.936, 1.212], [0.165, 4.698, 0.566], [8.036, 4.705, 7.699], [2.346, 3.559, 1.646], [8.208, 8.303, 4.079], [1.43, 7.6, 8.843], [1.526, 0.772, 2.363], [5.722, 7.666, 4.812], [1.043, 8.082, 6.312], [8.554, 2.328, 4.995], [2.387, 10.394, 6.093], [6.922, 6.272, 2.639], [9.717, 7.258, 10.362], [9.763, 9.03, 7.895], [4.084, 1.925, 3.25], [9.941, 4.579, 5.707], [3.123, 8.157, 4.847], [1.223, 2.458, 7.291]], "Si": [[7.293, 7.747, 5.285], [0.267, 7.785, 7.69], [8.197, 10.235, 1.532], [9.465, 4.609, 1.742], [6.984, 2.231, 5.192], [3.064, 7.856, 8.989], [8.261, 1.235, 9.251], [8.144, 7.581, 10.362], [8.147, 9.229, 7.867], [8.963, 5.475, 6.635], [2.879, 10.51, 7.652], [6.658, 5.421, 1.305], [1.588, 3.807, 0.211], [1.87, 9.047, 5.34], [0.674, 9.962, 2.601], [3.476, 4.939, 8.385], [4.523, 3.25, 4.18], [4.453, 8.129, 3.93], [0.794, 1.707, 8.633]]}}, "run_times": ["a learned potential's quench at 7 K/ps in LAMMPS, 4 melts to a run, 4 runs (401 to 404 atoms): 3,401 to 4,683 s each on 4 vCPUs (AMD EPYC).", "a learned potential's quench of 6 small cells in LAMMPS (79 atoms): 180 s on 4 vCPUs (AMD EPYC).", "r²SCAN relaxation, 6 runs (79 to 82 atoms): 28 to 71 s each on 16 vCPUs (Intel Xeon).", "r²SCAN single point, 6 runs (79 to 82 atoms): 8 to 15 s each on 16 vCPUs (Intel Xeon).", "HSE06 single point, 6 runs (79 to 82 atoms): 21 to 55 s each on 16 vCPUs (Intel Xeon)."]}